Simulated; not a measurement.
{"series": "Adsorption of the hydrides of Si, P, S and Cl on bare GaN(10-10)", "what_changes": "the element", "about": "These values are gathered from the members' own records, and the series may have further members that aren't given here. A pair of members is compared in the methods that have both. The methods disagree on it if two put it in opposite orders, each by more than any stated margin, and it's otherwise too close to tell if one is within that margin. Signs are counted likewise. A percentage is null where the mean size is within the margin. Agreement between methods doesn't show that they're right.", "quantities": [{"quantity": "adsorption energy, in eV", "methods_and_checks": ["Plane-wave PAW DFT, with one adsorbate in a periodic slab's cell. A learned potential proposed the poses, r²SCAN+rVV10 relaxed the best, and the other functionals took its lowest structure, which they relaxed again on metals and left as it was elsewhere, so another form may be lower in them. Each value is for the lowest structure found in which the adsorbate stays whole, counted from the clean slab and the free adsorbate, and is negative for binding. A member that reacted in every start, or in effect in its lowest structure, is missing. Reactions weren't searched for and no barrier was calculated, so a member with no remark on a lower product may be only metastable too. Members can also differ in their cell, as each one's coverage shows, and unlike surfaces in their slab's thickness and in how fully they're ended."], "members": [{"member": "SiH4", "note": "1.0 per nm²; H partly bonded to the surface's Ga at 1.94 Å; the search also met a lower product of a reaction, at -2.53 eV in r²SCAN+rVV10; its class is unchecked against measurements", "r²SCAN+rVV10": -0.5, "rev-vdW-DF2": -0.43, "RPBE-D3": -0.42, "HSE06-D3": -0.58, "ωB97M-V": -0.49}, {"member": "PH3", "note": "1.0 per nm²; P bonded to the surface's Ga at 2.49 Å; its class is unchecked against measurements", "r²SCAN+rVV10": -1.05, "rev-vdW-DF2": -0.92, "RPBE-D3": -0.91, "HSE06-D3": -1.12, "ωB97M-V": -0.98}], "agreement": {"margin": 0.05, "all methods": {"on_each_member's_sign": {"agree": 2, "disagree": 0}, "on_each_pair's_order": {"agree": 1, "disagree": 0}}, "rev-vdW-DF2 against r²SCAN+rVV10": {"on_each_member's_sign": {"agree": 2, "disagree": 0}, "on_each_pair's_order": {"agree": 1, "disagree": 0}, "mean_difference": 0.1, "mean_absolute_difference_as_percent_of_the_mean_size": 12.9, "mean_absolute_difference_in_changes_between_members_as_percent_of_their_mean_size": 10.9}, "RPBE-D3 against r²SCAN+rVV10": {"on_each_member's_sign": {"agree": 2, "disagree": 0}, "on_each_pair's_order": {"agree": 1, "disagree": 0}, "mean_difference": 0.11, "mean_absolute_difference_as_percent_of_the_mean_size": 14.2, "mean_absolute_difference_in_changes_between_members_as_percent_of_their_mean_size": 10.9}, "HSE06-D3 against r²SCAN+rVV10": {"on_each_member's_sign": {"agree": 2, "disagree": 0}, "on_each_pair's_order": {"agree": 1, "disagree": 0}, "mean_difference": -0.075, "mean_absolute_difference_as_percent_of_the_mean_size": 9.7, "mean_absolute_difference_in_changes_between_members_as_percent_of_their_mean_size": 1.8}, "ωB97M-V against r²SCAN+rVV10": {"on_each_member's_sign": {"agree": 2, "disagree": 0}, "on_each_pair's_order": {"agree": 1, "disagree": 0}, "mean_difference": 0.04, "mean_absolute_difference_as_percent_of_the_mean_size": 5.2, "mean_absolute_difference_in_changes_between_members_as_percent_of_their_mean_size": 10.9}}}]}